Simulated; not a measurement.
{"material": "I-4 Ni₃P(100) on F-43m InP(110)", "family": "metals on semiconductors and insulators", "design": {"substrate": "InP", "film": "Ni3P", "fit": 1}, "method": "One abrupt interface between two stoichiometric slabs in vacuum, at 0 K, with the film strained to the substrate. Indices are on the axes of each space group's standard setting. Each crystal was relaxed beforehand in r²SCAN+rVV10 in VASP. The learned potential PET-MAD ranked its faces and endings, and with D3 chose the arrangement, and but for magnetic metals and some other magnets set the film's thinning and inner displacements and each slab's far face, which DFT holds as they are. r²SCAN+rVV10 in our DFT code (PAW, 480 eV, dipole correction) relaxed up to 6 Å on each side of the interface, and the same atoms of each slab alone, for up to three pairs of endings. The values are those of the pair with the highest work of separation less the cost of its two cuts, which is the potential's less what the bare slabs gain in DFT. Band edges are those of the unstrained bulk crystals in HSE06, plus any spin–orbit shift from r²SCAN in VASP, lined up by the atoms' potentials in each slab's middle, and followed to the interface along any field there.", "check_against_measurements": {"summary": "The barriers were compared with published measurements on 249 pairs, whatever face was measured and with a pair's two barriers related by its measured gap, and were 0.45 eV off for electrons and 0.53 for holes (root mean square), with the largest misses on wide gaps. Their differences between two substrates under one metal beat predicting none, though for electrons only narrowly without the gaps of over 5 eV, but those between two metals on one substrate didn't: they were 0.44 eV off against 0.38, though 70% of those measured at 0.2 eV or more had the right sign. The works were compared with those of 62 pairs, mostly from liquid drops on ceramics or glass and then raised by 28% (the median by which the solid metals' calculated surface energies exceed their liquids' measured surface tensions), and were 0.76 J/m² too high on average, most of all on nitrides, SiC and diamond, and their differences were worse than predicting none (1.04 against 0.54 J/m²). The dipole is unchecked. Where two metals' barriers were calculated to differ by 0.65 eV or more, the measured difference was typically a third of that, so a ranking of metals is the calculation's, and may not hold in real contacts. The 25 electron barriers that were calculated at 0.6 eV or less, with 1.5 eV or more for holes, were 0.5 eV too low on average. About a fifth of the library was added after this comparison: most of its magnets, ordered alloys and semimetals, every crystal of over 24 atoms, and those with Pr, Nd or a noble gas. Eleven electron barriers with those metals, seven of them Cr's, were then 0.77 eV off, or 0.43 without Cr on BN, which was 2.2 eV too low. Three more were stopped unfinished.", "properties": {"electron barrier": {"bar": "missed, with an error in a change of substrate of 0.63 eV, against a bar of 0.40 and 1.31 for predicting no change", "least_change_taken_as_resolved": "0.65 eV"}, "hole barrier": {"bar": "missed, with an error in a change of substrate of 0.80 eV, against a bar of 0.40 and 1.71 for predicting no change", "least_change_taken_as_resolved": "0.8 eV"}}, "failed": {"a barrier's change between two metals on one substrate": "an error of 0.44 eV, against a bar of 0.40 and 0.38 for predicting no change", "work of separation": "an error in a change of 1.04 J/m², against a bar of 0.45 and 0.54 for predicting no change"}}, "known_limit": "Against measurements of liquid metals on crystals with a gap, this method's works of separation did worse than predicting no change. They are those of ideal, clean faces, and can be many times the measured ones, above all on diamond, SiC and nitrides. Our DFT code often warns that a k-mesh, which is shifted off Γ, lacks the crystal's symmetry. For 107 bulk crystals with that warning, the HSE06 gaps were within 0.1 eV of VASP's. Its effect on the slabs is untested.", "warnings": ["Nothing tests how far the two crystals would react in time, or whether this interface could be grown. Other faces, endings or oxygen contents can give very different values."], "caution": "Some of these results are doubtful; see the notes after them.", "substrate": {"formula": "InP", "space_group": "F-43m", "lattice_lengths_A": [5.886, 5.886, 5.886], "face": "(110)", "cells_in_the_ending": 1, "outer_planes_before_relaxing": "InP, InP at 2.1 Å", "on_the_relaxed_bare_face": "each element's outermost atom lies at a depth of 0.0 Å for P and 0.7 Å for In", "hse06_gap_eV": 1.38, "r2scan_rvv10_gap_without_spin_orbit_coupling_eV": 1.06, "spin_orbit_coupling_included": true, "bare_ionisation_energy_eV": 5.61, "bare_electron_affinity_eV": 4.23}, "film": {"formula": "Ni3P", "space_group": "I-4", "lattice_lengths_A": [8.844, 8.844, 4.317], "face": "(100)", "cells_in_the_ending": 1, "outer_planes_before_relaxing": "NiP, Ni at 0.4 Å, Ni₂ at 0.8 Å, Ni at 1.2 Å", "on_the_relaxed_bare_face": "each element's outermost atom lies at a depth of 0.0 Å for P and 0.1 Å for Ni", "note": "The lattice lengths are the unstrained crystal's, and the bare levels the strained film's.", "bare_work_function_eV": 4.88}, "fit": "2 cells of Ni₃P(100) on 3 of InP(110), with [001] along [1-10], in 73.5 Å² and 162 atoms; the film is strained by −0.2% and −3.6% in the plane and +2.7% along its normal", "values": {"electron_barrier_eV": 0.46, "hole_barrier_eV": 0.92, "work_of_separation_J_per_m2": 1.9, "shortest_distance_across_A": 2.15, "interface_dipole_eV": 0.19}, "standard_errors": {}, "definitions": {"electron_barrier_eV": "The substrate's conduction edge less the Fermi level.", "hole_barrier_eV": "The Fermi level less the substrate's valence edge.", "work_of_separation_J_per_m2": "The energy to part the interface into two relaxed slabs, with the film still strained.", "shortest_distance_across_A": "The shortest distance between an atom of the substrate and one of the film.", "interface_dipole_eV": "How far joining raises the film's levels against the substrate's, from where a common vacuum level puts them."}, "search": ["the learned potential PET-MAD, with D3's dispersion, relaxed 48 placings of 3 pairs of endings, and has a work of separation of 2.02 J/m² for this one", "InP ends, before relaxing and in one cell of its face, in InP, InP at 2.1 Å", "Ni₃P ends, before relaxing and in one cell of its face, in NiP, Ni at 0.4 Å, Ni₂ at 0.8 Å, Ni at 1.2 Å"], "other_endings": ["in the same DFT with Ni₃P ending in Ni₂, NiP at 0.7 Å, NiP at 1.3 Å, Ni₂ at 1.9 Å (the cut goes through a plane of Ni₃, and leaves it partly filled, with Ni₂), which ranks 0.12 J/m² behind: electron barrier 0.36 eV, hole barrier 1.02 eV, dipole +0.14 eV and work of separation 1.87 J/m², with a bare work function of 4.73 eV for Ni₃P and Ni–P nearest across (its joined cell's furthest atom, of In, moved 0.75 Å)", "in the same DFT with Ni₃P ending in Ni, NiP at 0.4 Å, Ni at 0.7 Å, NiP at 1.3 Å (the cut goes through a plane of Ni₂, and leaves it partly filled, with Ni), which ranks 0.13 J/m² behind: electron barrier 0.45 eV, hole barrier 0.93 eV, dipole +0.12 eV and work of separation 1.88 J/m², with a bare work function of 4.81 eV for Ni₃P and Ni–P nearest across (its joined cell's furthest atom, of In, moved 1.22 Å; less sure, for a rearranged joined cell)"], "bonding": "shortest distance across 2.15 Å (Ni–P, the film's atom first); contacts within 1.17 times their covalent radii and 0.7 Å of both atoms' shortest: Ni–P 12.2 per nm² at 2.15–2.61 Å, P–P 1.4 per nm² at 2.30 Å, Ni–In 9.5 per nm² at 2.47–3.04 Å", "structure": {"cell_A": [[4.162, 0.0, 0.0], [0.0, 17.658, 0.0], [0.0, 0.0, 50.4]], "symbols": "In P In P In P In P In P In P In P In P In P In P In P In P In P In P In P In P In P In P In P In P In P In P In P In P In P In P In P In P In P In P In P In P In P Ni P Ni Ni Ni Ni P Ni Ni P Ni Ni Ni Ni P Ni Ni P Ni Ni Ni Ni P Ni Ni P Ni Ni Ni Ni P Ni Ni P Ni Ni Ni Ni P Ni Ni P Ni Ni Ni Ni P Ni Ni P Ni Ni Ni Ni P Ni Ni P Ni Ni Ni Ni P Ni Ni P Ni Ni Ni Ni P Ni Ni P Ni Ni Ni Ni P Ni Ni P Ni Ni Ni Ni P Ni Ni P Ni Ni Ni Ni P Ni", "substrate_atoms": 66, "positions_from_the_learned_potential_A": [[4.16, 17.24, 8.23], [2.08, 4.23, 7.57], [2.08, 2.93, 9.79], [0.0, 1.47, 9.89], [0.0, 17.64, 11.99], [2.08, 4.38, 11.93], [2.08, 2.94, 14.03], [0.0, 1.47, 14.03], [0.0, 0.0, 16.11], [2.08, 4.41, 16.11], [2.08, 2.94, 18.19], [0.0, 1.47, 18.19], [0.0, 0.0, 20.28], [2.08, 4.41, 20.28], [2.08, 2.94, 22.36], [0.0, 1.47, 22.36], [4.14, 17.63, 24.37], [2.08, 4.47, 24.41], [2.04, 3.08, 26.58], [4.11, 1.6, 26.27], [0.02, 0.37, 28.43], [3.29, 3.12, 29.38], [4.16, 5.47, 8.23], [2.08, 10.12, 7.57], [2.08, 8.82, 9.79], [0.0, 7.35, 9.89], [0.0, 5.87, 11.99], [2.08, 10.27, 11.93], [2.08, 8.83, 14.03], [0.0, 7.36, 14.03], [0.0, 5.89, 16.11], [2.08, 10.3, 16.11], [2.08, 8.83, 18.19], [0.0, 7.36, 18.19], [0.0, 5.89, 20.28], [2.08, 10.3, 20.28], [2.08, 8.83, 22.36], [0.0, 7.36, 22.36], [4.16, 5.94, 24.44], [2.08, 10.22, 24.55], [2.01, 8.77, 26.73], [4.1, 7.24, 26.64], [0.67, 5.13, 28.11], [1.99, 10.19, 29.0], [4.16, 11.35, 8.23], [2.08, 16.01, 7.57], [2.08, 14.7, 9.79], [0.0, 13.24, 9.89], [0.0, 11.75, 11.99], [2.08, 16.15, 11.93], [2.08, 14.72, 14.03], [0.0, 13.24, 14.03], [0.0, 11.77, 16.11], [2.08, 16.19, 16.11], [2.08, 14.72, 18.19], [0.0, 13.24, 18.19], [0.0, 11.77, 20.28], [2.08, 16.19, 20.28], [2.08, 14.72, 22.36], [0.0, 13.24, 22.36], [4.16, 11.69, 24.42], [2.07, 16.17, 24.42], [2.13, 14.67, 26.46], [0.04, 13.2, 26.52], [4.12, 12.34, 28.89], [2.02, 16.36, 28.4], [3.17, 8.35, 42.76], [1.09, 7.66, 42.83], [2.22, 13.25, 42.34], [0.05, 5.85, 42.16], [1.18, 9.76, 42.09], [0.03, 12.06, 41.72], [3.26, 10.09, 41.46], [2.16, 6.7, 41.16], [0.12, 8.09, 40.62], [1.11, 13.56, 40.62], [2.09, 11.52, 40.33], [3.21, 13.71, 39.87], [2.15, 8.98, 39.76], [0.06, 10.51, 39.47], [3.08, 7.1, 39.13], [1.0, 6.31, 38.98], [1.01, 12.77, 38.44], [3.09, 12.02, 38.32], [0.08, 8.62, 38.03], [2.09, 10.2, 37.72], [3.25, 5.4, 37.53], [2.1, 7.59, 37.19], [1.16, 5.57, 36.76], [0.06, 11.07, 36.72], [2.14, 12.46, 36.2], [3.24, 9.14, 36.15], [0.01, 7.11, 35.72], [1.17, 9.31, 35.4], [0.0, 13.32, 35.21], [2.16, 6.11, 34.9], [1.01, 11.49, 34.61], [3.11, 10.76, 34.49], [3.09, 8.41, 33.95], [1.02, 7.65, 33.81], [2.16, 12.98, 33.48], [0.07, 5.76, 33.21], [1.21, 9.84, 33.01], [0.01, 11.96, 32.59], [3.27, 10.0, 32.2], [2.22, 6.63, 32.32], [0.06, 8.04, 31.8], [1.2, 13.45, 31.58], [2.07, 11.44, 30.98], [3.26, 13.65, 30.86], [2.08, 8.81, 30.69], [4.12, 10.12, 30.06], [3.18, 7.05, 30.14], [1.1, 6.39, 30.2], [3.17, 17.18, 42.76], [1.09, 16.49, 42.83], [2.22, 4.43, 42.34], [0.05, 14.67, 42.16], [1.18, 0.94, 42.09], [0.03, 3.23, 41.72], [3.26, 1.26, 41.46], [2.16, 15.53, 41.16], [0.12, 16.92, 40.62], [1.11, 4.73, 40.62], [2.09, 2.69, 40.33], [3.21, 4.88, 39.87], [2.15, 0.15, 39.76], [0.06, 1.68, 39.47], [3.08, 15.93, 39.13], [1.0, 15.14, 38.98], [1.01, 3.94, 38.44], [3.09, 3.19, 38.32], [0.08, 17.45, 38.03], [2.09, 1.37, 37.72], [3.25, 14.23, 37.53], [2.1, 16.42, 37.19], [1.16, 14.4, 36.76], [0.06, 2.24, 36.72], [2.14, 3.63, 36.2], [3.24, 0.31, 36.15], [0.01, 15.94, 35.72], [1.17, 0.47, 35.39], [0.01, 4.49, 35.21], [2.15, 14.92, 34.88], [1.0, 2.66, 34.62], [3.09, 1.91, 34.48], [3.07, 17.2, 33.93], [0.99, 16.44, 33.77], [2.16, 4.18, 33.54], [0.04, 14.56, 33.18], [1.13, 1.0, 33.01], [0.02, 3.19, 32.63], [3.17, 1.12, 32.27], [2.15, 15.43, 32.23], [0.09, 16.87, 31.7], [1.22, 4.72, 31.62], [2.13, 2.75, 31.15], [3.29, 4.91, 30.75], [2.18, 0.09, 30.59], [0.16, 1.64, 30.54], [3.17, 15.71, 30.23], [1.07, 14.95, 29.97]], "relaxed_positions_A": [[4.16, 17.24, 8.23], [2.08, 4.23, 7.57], [2.08, 2.93, 9.79], [0.0, 1.47, 9.89], [0.0, 17.64, 11.99], [2.08, 4.38, 11.93], [2.08, 2.94, 14.03], [0.0, 1.47, 14.03], [0.0, 0.0, 16.11], [2.08, 4.41, 16.11], [2.08, 2.94, 18.19], [0.0, 1.47, 18.19], [0.0, 0.0, 20.28], [2.08, 4.41, 20.28], [2.08, 2.94, 22.36], [0.0, 1.47, 22.36], [4.14, 17.64, 24.38], [2.08, 4.46, 24.41], [2.03, 3.08, 26.59], [4.11, 1.59, 26.31], [0.02, 0.34, 28.47], [3.31, 3.12, 29.4], [4.16, 5.47, 8.23], [2.08, 10.12, 7.57], [2.08, 8.82, 9.79], [0.0, 7.35, 9.89], [0.0, 5.87, 11.99], [2.08, 10.27, 11.93], [2.08, 8.83, 14.03], [0.0, 7.36, 14.03], [0.0, 5.89, 16.11], [2.08, 10.3, 16.11], [2.08, 8.83, 18.19], [0.0, 7.36, 18.19], [0.0, 5.89, 20.28], [2.08, 10.3, 20.28], [2.08, 8.83, 22.36], [0.0, 7.36, 22.36], [4.16, 5.94, 24.45], [2.07, 10.21, 24.55], [1.99, 8.76, 26.75], [4.08, 7.24, 26.65], [0.73, 5.17, 28.12], [1.99, 10.21, 28.99], [4.16, 11.35, 8.23], [2.08, 16.01, 7.57], [2.08, 14.7, 9.79], [0.0, 13.24, 9.89], [0.0, 11.75, 11.99], [2.08, 16.15, 11.93], [2.08, 14.72, 14.03], [0.0, 13.24, 14.03], [0.0, 11.77, 16.11], [2.08, 16.19, 16.11], [2.08, 14.72, 18.19], [0.0, 13.24, 18.19], [0.0, 11.77, 20.28], [2.08, 16.19, 20.28], [2.08, 14.72, 22.36], [0.0, 13.24, 22.36], [4.15, 11.68, 24.42], [2.07, 16.18, 24.41], [2.12, 14.65, 26.42], [0.03, 13.19, 26.53], [4.07, 12.32, 28.91], [2.01, 16.32, 28.38], [3.17, 8.35, 42.8], [1.09, 7.66, 42.86], [2.23, 13.26, 42.38], [0.05, 5.85, 42.2], [1.18, 9.77, 42.12], [0.03, 12.07, 41.75], [3.26, 10.09, 41.5], [2.16, 6.7, 41.2], [0.12, 8.09, 40.65], [1.11, 13.56, 40.66], [2.09, 11.52, 40.36], [3.21, 13.71, 39.91], [2.15, 8.98, 39.79], [0.06, 10.52, 39.51], [3.08, 7.1, 39.16], [1.0, 6.32, 39.01], [1.02, 12.77, 38.48], [3.09, 12.03, 38.36], [0.08, 8.62, 38.06], [2.09, 10.21, 37.76], [3.25, 5.41, 37.57], [2.1, 7.59, 37.22], [1.16, 5.57, 36.8], [0.06, 11.08, 36.75], [2.14, 12.46, 36.23], [3.24, 9.14, 36.19], [0.01, 7.12, 35.76], [1.17, 9.31, 35.42], [0.01, 13.33, 35.23], [2.16, 6.12, 34.92], [1.01, 11.49, 34.64], [3.1, 10.76, 34.52], [3.09, 8.42, 33.97], [1.02, 7.65, 33.82], [2.16, 12.99, 33.53], [0.08, 5.76, 33.23], [1.22, 9.86, 33.02], [-0.0, 11.98, 32.62], [3.28, 10.01, 32.2], [2.24, 6.63, 32.33], [0.07, 8.06, 31.81], [1.21, 13.44, 31.61], [2.07, 11.41, 30.97], [3.26, 13.66, 30.89], [2.09, 8.81, 30.69], [4.14, 10.1, 30.07], [3.18, 7.05, 30.16], [1.1, 6.4, 30.22], [3.17, 17.18, 42.8], [1.09, 16.49, 42.86], [2.23, 4.43, 42.38], [0.05, 14.68, 42.2], [1.18, 0.94, 42.12], [0.03, 3.24, 41.75], [3.26, 1.26, 41.5], [2.16, 15.53, 41.2], [0.12, 16.92, 40.65], [1.11, 4.73, 40.66], [2.09, 2.7, 40.36], [3.21, 4.89, 39.91], [2.15, 0.15, 39.79], [0.06, 1.69, 39.51], [3.08, 15.93, 39.16], [1.0, 15.15, 39.01], [1.02, 3.94, 38.48], [3.09, 3.2, 38.36], [0.08, 17.45, 38.06], [2.09, 1.38, 37.76], [3.25, 14.24, 37.57], [2.1, 16.42, 37.22], [1.16, 14.4, 36.8], [0.06, 2.25, 36.75], [2.14, 3.64, 36.23], [3.24, 0.31, 36.19], [0.01, 15.95, 35.76], [1.17, 0.47, 35.42], [0.0, 4.5, 35.24], [2.15, 14.93, 34.91], [1.0, 2.66, 34.64], [3.09, 1.92, 34.51], [3.07, 17.2, 33.95], [1.0, 16.45, 33.8], [2.16, 4.18, 33.57], [0.04, 14.57, 33.2], [1.16, 1.01, 33.02], [0.03, 3.2, 32.65], [3.19, 1.1, 32.29], [2.17, 15.42, 32.26], [0.12, 16.87, 31.72], [1.23, 4.72, 31.64], [2.15, 2.74, 31.17], [3.3, 4.91, 30.75], [2.21, 0.09, 30.56], [0.17, 1.64, 30.56], [3.17, 15.71, 30.27], [1.07, 14.98, 30.02]], "largest_force_eV_per_A": 0.015}, "notes_on_the_results": {"warnings": ["The joined cell has rearranged, moving an atom of P in InP by 2.0 Å, and another search could end elsewhere."]}, "run_times": ["structure search with the learned potential PET-MAD and D3 (162 atoms): 418 s on 16 vCPUs (AMD EPYC).", "r²SCAN+rVV10 potentials and edges of a bulk crystal in our DFT code (2 atoms): 13 s on 16 vCPUs (Intel Xeon).", "HSE06 band edges of a bulk crystal in our DFT code (2 atoms): 19 s on 16 vCPUs (Intel Xeon).", "r²SCAN+rVV10 relaxation of a slab in our DFT code, 7 runs (66 to 162 atoms): 106 to 1,019 s each on 16 vCPUs (Intel Xeon).", "r²SCAN+rVV10 single point of a slab in our DFT code, 7 runs (66 to 162 atoms): 102 to 721 s each on 16 vCPUs (AMD EPYC, Intel Xeon)."]}